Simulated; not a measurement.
{"material": "P2/c NiWO₄(120) on P-1 HfZrO₄(001) [baddeleyite (001)]", "family": "junctions of semiconductors and insulators", "design": {"substrate": "HfZrO4", "film": "NiWO4", "fit": 1}, "method": "One abrupt interface between two stoichiometric slabs in vacuum, at 0 K, with the film strained to the substrate. Indices are on the axes of each space group's standard setting. Each crystal was relaxed beforehand in r²SCAN+rVV10 in VASP. The learned potential PET-MAD ranked its faces and endings, and with D3 chose the arrangement, and but for magnetic metals and some other magnets set the film's thinning and inner displacements and each slab's far face, which DFT holds as they are. r²SCAN+rVV10 in our DFT code (PAW, 480 eV, dipole correction) relaxed up to 6 Å on each side of the interface, and the same atoms of each slab alone, for up to three pairs of endings. The values are those of the pair with the highest work of separation less the cost of its two cuts, which is the potential's less what the bare slabs gain in DFT. Band edges are those of the unstrained bulk crystals in HSE06, plus any spin–orbit shift from r²SCAN in VASP, lined up by the atoms' potentials in each slab's middle, and followed to the interface along any field there.", "check_against_measurements": {"summary": "The valence offsets were compared with published measurements on 103 pairs, whatever face was measured, and the conduction offsets on 40, many of them derived from measured gaps. They were 0.91 and 0.93 eV off (root mean square). Half of the valence offsets were within 0.38 eV, but 19 missed by over 1 eV, and the worst by 3.9 eV. Sorted afterwards, those with a face that is said to be made neutral by a partly filled plane, or with a warning of a field, did no better than predicting no change, and those with a gap of over 6 eV were about 1.2 eV off. The work and the dipole are unchecked. About a fifth of the library was added after this comparison: most of its magnets, ordered alloys and semimetals, every crystal of over 24 atoms, and those with Pr, Nd or a noble gas.", "properties": {"valence offset": {"bar": "missed, with a mean error in a change of 0.92 eV, against a bar of 0.35 and 1.76 for predicting no change", "least_change_taken_as_resolved": "0.95 eV"}, "conduction offset": {"bar": "missed, with a mean error in a change of 0.70 eV, against a bar of 0.35 and 1.42 for predicting no change", "least_change_taken_as_resolved": "0.95 eV"}}}, "warnings": ["HSE06 can miss a magnet's gap by over 1 eV. It makes those of iron(III)'s and chromium(III)'s oxides too wide, and those of manganese(II)'s compounds too narrow.", "HfZrO₄ is a small ordered cell, which stands for a crystal whose mixed atoms are usually disordered. Its gap and band edges may differ from a random one's by a few tenths of an eV.", "Nothing tests how far the two crystals would react in time, or whether this interface could be grown. Other faces, endings or oxygen contents can give very different values."], "caution": "Some of these results are doubtful; see the notes after them.", "substrate": {"formula": "HfZrO4", "space_group": "P-1", "lattice_lengths_A": [5.118, 5.194, 5.295], "face": "(001)", "cells_in_the_ending": 1, "outer_planes_before_relaxing": "O, ZrO at 0.8 Å, HfO at 1.6 Å, O₂ at 2.5 Å (the cut goes through a plane of O₂, and leaves it partly filled, with O)", "on_the_relaxed_bare_face": "each element's outermost atom lies at a depth of 0.0 Å for O, 0.9 Å for Zr and 1.2 Å for Hf", "hse06_gap_eV": 5.37, "r2scan_rvv10_gap_without_spin_orbit_coupling_eV": 4.29, "spin_orbit_coupling_included": true, "bare_ionisation_energy_eV": 8.29, "bare_electron_affinity_eV": 2.93}, "film": {"formula": "NiWO4", "space_group": "P2/c", "lattice_lengths_A": [4.557, 5.634, 4.89], "face": "(120)", "cells_in_the_ending": 1, "outer_planes_before_relaxing": "Ni, O₂ at 0.4 Å, WO at 1.4 Å, O₃ at 1.7 Å (the cut goes through a plane of O₄, and leaves it partly filled, with O₂)", "on_the_relaxed_bare_face": "each element's outermost atom lies at a depth of 0.0 Å for O, 0.6 Å for Ni and 1.3 Å for W", "note": "The lattice lengths are the unstrained crystal's, and the bare levels the strained film's.", "hse06_gap_eV": 3.89, "r2scan_rvv10_gap_without_spin_orbit_coupling_eV": 2.11, "spin_orbit_coupling_included": false, "bare_ionisation_energy_eV": 8.15, "bare_electron_affinity_eV": 4.26}, "fit": "1 cell of NiWO₄(120) on 2 of HfZrO₄(001), with [001] along [100], in 53.2 Å² and 192 atoms; the film is strained by +4.7% and −3.1% in the plane and +0.0% along its normal", "values": {"valence_offset_eV": 0.6, "conduction_offset_eV": -0.88, "work_of_separation_J_per_m2": 1.34, "shortest_distance_across_A": 1.96, "interface_dipole_eV": 0.46, "alignment": "straddling (type I), with the lower conduction edge in NiWO₄ and the higher valence edge in NiWO₄"}, "standard_errors": {}, "definitions": {"valence_offset_eV": "The film's valence edge less the substrate's.", "conduction_offset_eV": "The film's conduction edge less the substrate's.", "work_of_separation_J_per_m2": "The energy to part the interface into two relaxed slabs, with the film still strained.", "shortest_distance_across_A": "The shortest distance between an atom of the substrate and one of the film.", "interface_dipole_eV": "How far joining raises the film's levels against the substrate's, from where a common vacuum level puts them."}, "search": ["the learned potential PET-MAD, with D3's dispersion, relaxed 32 placings of 2 pairs of endings, and has a work of separation of 1.21 J/m² for this one", "HfZrO₄ ends, before relaxing and in one cell of its face, in O, ZrO at 0.8 Å, HfO at 1.6 Å, O₂ at 2.5 Å (the cut goes through a plane of O₂, and leaves it partly filled, with O)", "NiWO₄ ends, before relaxing and in one cell of its face, in Ni, O₂ at 0.4 Å, WO at 1.4 Å, O₃ at 1.7 Å (the cut goes through a plane of O₄, and leaves it partly filled, with O₂)", "HfZrO₄'s indices are on its ordered cell's axes, and its (001) is the (001) face of its parent baddeleyite", "the potential has no spin, and was given Mg in place of Ni"], "other_endings": ["in the same DFT with HfZrO₄ ending in O, HfO at 0.8 Å, ZrO at 1.5 Å, O₂ at 2.5 Å (the cut goes through a plane of O₂, and leaves it partly filled, with O), which ranks 0.14 J/m² behind: valence offset +0.46 eV, conduction offset −1.03 eV, dipole +0.25 eV and work of separation 1.25 J/m², with a bare ionisation energy of 8.36 eV for HfZrO₄ and Ni–O nearest across (its joined cell's furthest atom, of Ni, moved 0.93 Å)"], "bonding": "shortest distance across 1.96 Å (Ni–O, the film's atom first); contacts within 1.17 times their covalent radii and 0.7 Å of both atoms' shortest: Ni–O 3.8 per nm² at 1.96–2.06 Å, W–O 1.9 per nm² at 2.01 Å, O–Hf 1.9 per nm² at 2.22 Å, O–Zr 3.8 per nm² at 2.24–2.26 Å", "magnetism": ["bulk NiWO₄ is antiferromagnetic, with 1.6 µB on Ni, which came lowest from 7 collinear starts in VASP's r²SCAN before it was relaxed, by 11 meV for each magnetic atom; longer and non-collinear orders weren't tried, and the real crystal's may differ", "in our DFT code's spheres, which differ from VASP's, its magnetic atoms nearest the interface have 1.6 µB on Ni, against 1.6 µB on Ni at the bare face; inside the slab they have 1.6 µB on Ni", "NiWO₄'s cells are counted as magnetic ones, and its slab's moments needn't cancel", "NiWO₄'s edges leave out spin–orbit coupling", "with spins started as in the bulk, the joined cell has 0.0 µB, and its parts 0.0"], "moments_of_the_structures_atoms_bohr_magnetons": [-0.0, 0.0, -0.0, 0.0, -0.0, -0.0, -0.0, -0.0, -0.0, -0.0, -0.0, 0.0, 0.0, 0.0, -0.0, 0.0, 0.0, 0.0, 0.0, 0.0, 0.0, 0.0, 0.0, 0.0, 0.0, -0.0, -0.0, -0.0, 0.0, 0.0, 0.0, 0.0, 0.0, 0.0, 0.0, 0.0, 0.0, 0.0, 0.0, 0.0, 0.0, 0.0, 0.0, 0.0, 0.0, -0.0, -0.0, 0.05, 0.0, 0.0, -0.0, -0.0, 0.0, 0.0, -0.0, -0.0, 0.0, 0.0, 0.0, 0.0, -0.0, -0.0, -0.0, -0.0, 0.0, -0.0, -0.0, -0.0, -0.0, -0.0, -0.0, -0.0, -0.0, -0.0, 0.0, -0.0, -0.0, 0.0, -0.0, 0.0, 0.0, 0.0, 0.0, 0.0, -0.0, -0.0, 0.0, -0.0, 0.0, -0.0, 0.0, 0.0, 0.0, 0.0, 0.05, 0.01, -1.59, -0.03, -0.05, -0.01, -0.03, 0.03, 0.02, -0.04, 0.0, 1.65, 0.02, -0.1, 0.02, -0.07, -1.64, -0.0, 0.02, -0.05, -0.07, 0.03, -0.0, -1.63, -0.05, 0.02, -0.03, 0.04, 1.64, -0.01, -0.01, 0.06, 0.06, -0.02, -0.0, 1.63, 0.06, -0.02, 0.02, -0.06, -1.63, 0.0, 0.01, -0.06, -0.06, 0.02, 0.0, -1.63, -0.05, 0.02, -0.02, 0.06, 1.63, -0.0, -0.01, 0.06, 0.06, -0.01, -0.0, 1.63, 0.06, -0.02, 0.02, -0.06, -1.62, 0.0, 0.03, -0.05, -0.06, 0.01, 0.0, -1.63, -0.06, 0.02, -0.02, 0.06, 1.6, -0.0, -0.04, 0.07, 0.06, -0.02, 0.01, 1.63, 0.04, -0.02, 0.02, -0.02, -1.61, -0.01, 0.03, -0.03, -0.03, 0.06, 0.01, 0.07, 0.04, 1.59], "structure": {"cell_A": [[5.118, 0.0, 0.0], [0.025, 10.387, 0.0], [0.0, 0.0, 56.0]], "symbols": "O O Zr Hf O O O O Hf Zr O O O O Zr Hf O O O O Hf Zr O O O O Zr Hf O O O O Hf Zr O O O O Zr Hf O O O O Hf Zr O O O O Zr Hf O O O O Hf Zr O O O O Zr Hf O O O O Hf Zr O O O O Zr Hf O O O O Hf Zr O O O O Zr Hf O O O O Hf Zr O O Ni O O W O O O O W Ni O O O O Ni W O O O O W Ni O O O O Ni W O O O O W Ni O O O O Ni W O O O O W Ni O O O O Ni W O O O O W Ni O O O O Ni W O O O O W Ni O O O O Ni W O O O O W Ni O O O O Ni W O O O O W O O Ni", "substrate_atoms": 96, "positions_from_the_learned_potential_A": [[2.81, 3.72, 7.35], [5.11, 1.07, 7.7], [1.57, 5.01, 8.25], [3.94, 2.48, 8.53], [0.36, 3.68, 9.01], [2.36, 1.36, 9.42], [2.75, 4.0, 9.92], [4.69, 1.72, 10.46], [1.27, 2.86, 10.83], [3.51, 0.26, 11.22], [0.07, 4.31, 11.58], [1.92, 1.36, 12.18], [2.39, 3.86, 12.49], [4.22, 0.89, 13.17], [0.84, 5.0, 13.45], [3.05, 2.41, 13.87], [4.78, 3.48, 14.15], [1.48, 1.3, 14.86], [1.98, 3.94, 15.07], [3.81, 1.76, 15.77], [0.41, 2.83, 16.05], [2.62, 0.24, 16.48], [4.36, 4.34, 16.75], [1.04, 1.37, 17.47], [1.56, 3.86, 17.68], [3.35, 0.88, 18.4], [5.09, 4.99, 18.67], [2.19, 2.4, 19.1], [3.91, 3.47, 19.38], [0.62, 1.28, 20.08], [1.12, 3.93, 20.3], [2.94, 1.75, 21.0], [4.67, 2.82, 21.28], [1.76, 0.23, 21.7], [3.5, 4.33, 21.98], [0.19, 1.35, 22.68], [0.66, 3.85, 22.98], [2.49, 0.89, 23.61], [4.21, 4.97, 23.94], [1.28, 2.34, 24.34], [2.97, 3.52, 24.68], [4.84, 1.26, 25.26], [0.2, 3.88, 25.72], [2.04, 1.63, 26.2], [3.67, 2.7, 26.57], [0.87, 0.18, 27.05], [2.62, 4.19, 27.44], [4.46, 1.36, 27.82], [2.82, 8.91, 7.35], [5.12, 6.27, 7.7], [1.58, 10.2, 8.25], [3.95, 7.67, 8.53], [0.37, 8.87, 9.01], [2.37, 6.55, 9.42], [2.76, 9.19, 9.92], [4.7, 6.92, 10.46], [1.28, 8.05, 10.83], [3.52, 5.45, 11.22], [0.08, 9.5, 11.58], [1.93, 6.55, 12.18], [2.41, 9.05, 12.49], [4.23, 6.09, 13.17], [0.85, 10.19, 13.45], [3.06, 7.6, 13.87], [4.79, 8.67, 14.15], [1.5, 6.49, 14.86], [1.99, 9.14, 15.07], [3.82, 6.95, 15.77], [0.43, 8.02, 16.05], [2.64, 5.43, 16.48], [4.38, 9.54, 16.75], [1.06, 6.56, 17.47], [1.57, 9.05, 17.68], [3.37, 6.08, 18.4], [5.11, 10.18, 18.67], [2.2, 7.59, 19.1], [3.93, 8.66, 19.38], [0.63, 6.48, 20.08], [1.13, 9.13, 20.3], [2.96, 6.94, 21.0], [4.68, 8.01, 21.28], [1.77, 5.42, 21.7], [3.51, 9.53, 21.98], [0.22, 6.55, 22.68], [0.72, 9.05, 22.92], [2.54, 6.09, 23.59], [4.25, 10.17, 23.9], [1.38, 7.59, 24.3], [3.12, 8.64, 24.61], [5.01, 6.45, 25.26], [0.32, 9.12, 25.55], [2.31, 6.79, 26.18], [3.92, 8.03, 26.51], [1.15, 5.35, 26.82], [2.62, 9.42, 27.19], [4.95, 6.5, 27.9], [1.47, 4.31, 48.06], [0.17, 2.93, 48.49], [1.57, 6.14, 48.65], [2.31, 7.2, 47.41], [3.94, 6.58, 47.21], [2.32, 8.94, 47.74], [3.71, 0.95, 47.3], [3.03, 3.6, 47.09], [4.56, 2.42, 46.95], [2.07, 0.06, 46.42], [0.3, 9.55, 45.94], [0.6, 4.25, 46.17], [1.07, 1.84, 46.11], [1.39, 6.93, 45.89], [4.72, 5.91, 45.5], [2.09, 3.47, 45.14], [3.68, 2.48, 44.99], [2.87, 5.04, 44.79], [3.91, 7.59, 44.67], [3.05, 10.16, 44.63], [4.66, 9.22, 44.42], [2.13, 6.81, 43.95], [0.3, 5.73, 43.56], [0.46, 0.41, 43.52], [1.16, 8.49, 43.52], [1.27, 3.1, 43.61], [4.59, 2.09, 43.11], [2.07, 10.07, 42.63], [3.68, 9.11, 42.42], [2.86, 1.24, 42.33], [3.82, 3.86, 42.29], [3.02, 6.37, 42.2], [4.63, 5.42, 41.99], [2.07, 3.03, 41.58], [0.3, 1.96, 41.17], [0.43, 7.0, 41.11], [1.14, 4.73, 41.11], [1.26, 9.77, 41.05], [4.61, 8.7, 40.64], [2.05, 6.31, 40.23], [3.66, 5.35, 40.02], [2.87, 7.87, 39.93], [3.8, 0.1, 39.89], [3.0, 2.61, 39.8], [4.62, 1.66, 39.59], [2.08, 9.66, 39.19], [0.31, 8.59, 38.78], [0.41, 3.24, 38.71], [1.12, 0.97, 38.72], [1.25, 6.01, 38.65], [4.6, 4.94, 38.24], [2.04, 2.55, 37.84], [3.65, 1.6, 37.63], [2.86, 4.11, 37.54], [3.81, 6.73, 37.5], [3.01, 9.24, 37.4], [4.63, 8.29, 37.2], [2.07, 5.9, 36.79], [0.3, 4.83, 36.38], [0.42, 9.87, 36.32], [1.13, 7.6, 36.32], [1.23, 2.25, 36.26], [4.58, 1.18, 35.85], [2.05, 9.18, 35.44], [3.66, 8.23, 35.23], [2.84, 0.35, 35.14], [3.8, 2.97, 35.1], [3.0, 5.48, 35.01], [4.59, 4.54, 34.82], [2.06, 2.12, 34.3], [0.23, 1.14, 33.87], [0.4, 6.11, 33.86], [1.07, 3.82, 33.9], [1.3, 8.81, 33.86], [4.56, 7.77, 33.55], [2.01, 5.37, 32.97], [3.6, 4.4, 32.84], [2.81, 6.98, 32.68], [3.93, 9.43, 32.66], [3.01, 1.71, 32.5], [4.65, 0.63, 32.29], [2.17, 8.68, 31.8], [0.6, 7.78, 30.91], [0.47, 2.35, 31.28], [1.13, 0.01, 31.54], [1.23, 5.03, 31.45], [4.53, 4.09, 31.1], [2.12, 1.72, 30.63], [3.71, 0.56, 30.54], [2.95, 3.19, 30.19], [4.04, 5.79, 30.18], [3.11, 8.35, 29.95], [4.57, 7.38, 29.64], [4.97, 8.94, 28.21], [1.74, 0.96, 29.01], [3.5, 10.2, 28.78]], "relaxed_positions_A": [[2.81, 3.72, 7.35], [5.11, 1.07, 7.7], [1.57, 5.01, 8.25], [3.94, 2.48, 8.53], [0.36, 3.68, 9.01], [2.36, 1.36, 9.42], [2.75, 4.0, 9.92], [4.69, 1.72, 10.46], [1.27, 2.86, 10.83], [3.51, 0.26, 11.22], [0.07, 4.31, 11.58], [1.92, 1.36, 12.18], [2.39, 3.86, 12.49], [4.22, 0.89, 13.17], [0.84, 5.0, 13.45], [3.05, 2.41, 13.87], [4.78, 3.48, 14.15], [1.48, 1.3, 14.86], [1.98, 3.94, 15.07], [3.81, 1.76, 15.77], [0.41, 2.83, 16.05], [2.62, 0.24, 16.48], [4.36, 4.34, 16.75], [1.04, 1.37, 17.47], [1.56, 3.86, 17.68], [3.35, 0.88, 18.4], [5.09, 4.99, 18.67], [2.19, 2.4, 19.1], [3.91, 3.47, 19.38], [0.62, 1.28, 20.08], [1.12, 3.93, 20.3], [2.94, 1.75, 21.0], [4.67, 2.82, 21.28], [1.76, 0.23, 21.7], [3.5, 4.33, 21.98], [0.18, 1.35, 22.68], [0.66, 3.85, 22.97], [2.49, 0.88, 23.61], [4.21, 4.97, 23.94], [1.27, 2.33, 24.34], [2.96, 3.51, 24.66], [4.83, 1.26, 25.26], [0.18, 3.88, 25.71], [2.02, 1.62, 26.2], [3.65, 2.71, 26.56], [0.87, 0.2, 27.11], [2.6, 4.19, 27.43], [4.44, 1.39, 27.83], [2.82, 8.91, 7.35], [5.12, 6.27, 7.7], [1.58, 10.2, 8.25], [3.95, 7.67, 8.53], [0.37, 8.87, 9.01], [2.37, 6.55, 9.42], [2.76, 9.19, 9.92], [4.7, 6.92, 10.46], [1.28, 8.05, 10.83], [3.52, 5.45, 11.22], [0.08, 9.5, 11.58], [1.93, 6.55, 12.18], [2.41, 9.05, 12.49], [4.23, 6.09, 13.17], [0.85, 10.19, 13.45], [3.06, 7.6, 13.87], [4.79, 8.67, 14.15], [1.5, 6.49, 14.86], [1.99, 9.14, 15.07], [3.82, 6.95, 15.77], [0.43, 8.02, 16.05], [2.64, 5.43, 16.48], [4.38, 9.54, 16.75], [1.06, 6.56, 17.47], [1.57, 9.05, 17.68], [3.37, 6.08, 18.4], [5.11, 10.18, 18.67], [2.2, 7.59, 19.1], [3.93, 8.66, 19.38], [0.63, 6.48, 20.08], [1.13, 9.13, 20.3], [2.96, 6.94, 21.0], [4.68, 8.01, 21.28], [1.77, 5.42, 21.7], [3.51, 9.53, 21.98], [0.21, 6.55, 22.68], [0.72, 9.05, 22.93], [2.53, 6.09, 23.6], [4.24, 10.17, 23.91], [1.38, 7.6, 24.31], [3.13, 8.63, 24.62], [5.01, 6.45, 25.27], [0.32, 9.12, 25.58], [2.29, 6.8, 26.21], [3.93, 8.02, 26.52], [1.13, 5.36, 26.84], [2.64, 9.43, 27.19], [4.93, 6.52, 27.93], [1.48, 4.25, 47.94], [0.19, 2.87, 48.37], [1.58, 6.08, 48.52], [2.32, 7.15, 47.28], [3.95, 6.53, 47.09], [2.34, 8.88, 47.61], [3.72, 0.89, 47.17], [3.05, 3.54, 46.97], [4.57, 2.37, 46.83], [2.08, 0.0, 46.29], [0.31, 9.5, 45.82], [0.61, 4.2, 46.04], [1.09, 1.79, 45.99], [1.41, 6.87, 45.76], [4.73, 5.86, 45.38], [2.1, 3.42, 45.02], [3.69, 2.42, 44.86], [2.88, 4.98, 44.66], [3.92, 7.54, 44.55], [3.06, 10.11, 44.5], [4.67, 9.16, 44.29], [2.14, 6.75, 43.82], [0.32, 5.67, 43.43], [0.47, 0.36, 43.39], [1.17, 8.44, 43.39], [1.28, 3.04, 43.48], [4.6, 2.03, 42.98], [2.08, 10.01, 42.5], [3.69, 9.06, 42.29], [2.87, 1.18, 42.2], [3.83, 3.8, 42.16], [3.03, 6.32, 42.07], [4.64, 5.36, 41.86], [2.08, 2.97, 41.46], [0.31, 1.9, 41.04], [0.44, 6.94, 40.98], [1.15, 4.67, 40.98], [1.27, 9.71, 40.92], [4.62, 8.64, 40.51], [2.06, 6.25, 40.11], [3.68, 5.3, 39.9], [2.88, 7.81, 39.8], [3.81, 0.04, 39.76], [3.01, 2.56, 39.67], [4.63, 1.61, 39.47], [2.09, 9.6, 39.06], [0.32, 8.53, 38.65], [0.42, 3.18, 38.59], [1.13, 0.92, 38.59], [1.26, 5.96, 38.53], [4.61, 4.89, 38.12], [2.05, 2.49, 37.71], [3.66, 1.54, 37.5], [2.87, 4.06, 37.41], [3.82, 6.67, 37.37], [3.02, 9.19, 37.28], [4.64, 8.24, 37.07], [2.08, 5.84, 36.66], [0.31, 4.77, 36.25], [0.43, 9.81, 36.19], [1.14, 7.54, 36.19], [1.25, 2.2, 36.13], [4.59, 1.13, 35.72], [2.06, 9.12, 35.32], [3.67, 8.17, 35.11], [2.85, 0.3, 35.01], [3.81, 2.91, 34.97], [3.01, 5.43, 34.88], [4.62, 4.48, 34.68], [2.06, 2.06, 34.27], [0.27, 1.1, 33.84], [0.43, 6.1, 33.79], [1.12, 3.78, 33.81], [1.28, 8.76, 33.73], [4.62, 7.77, 33.39], [2.05, 5.38, 32.91], [3.66, 4.4, 32.74], [2.87, 6.98, 32.6], [3.9, 9.42, 32.62], [3.0, 1.69, 32.49], [4.67, 0.61, 32.24], [2.14, 8.67, 31.83], [0.55, 7.82, 30.98], [0.48, 2.38, 31.29], [1.15, 0.0, 31.48], [1.23, 5.03, 31.4], [4.6, 4.12, 31.02], [2.13, 1.75, 30.65], [3.75, 0.6, 30.51], [3.0, 3.21, 30.24], [4.03, 5.81, 30.22], [3.05, 8.36, 29.98], [4.54, 7.41, 29.69], [4.97, 8.94, 28.25], [1.73, 1.01, 29.01], [3.48, 10.22, 28.77]], "largest_force_eV_per_A": 0.048}, "notes_on_the_results": {"warnings": ["HfZrO₄'s bare levels, and so the dipole, are those of its partly filled plane, and may be far from a real surface's. So may the line-up, where the crystals hardly bond.", "NiWO₄'s bare levels, and so the dipole, are those of its partly filled plane, and may be far from a real surface's. So may the line-up, where the crystals hardly bond.", "The joined cell has rearranged, moving an atom of Ni in NiWO₄ by 1.2 Å, and another search could end elsewhere."]}, "run_times": ["structure search with the learned potential PET-MAD and D3 (192 atoms): 686 s on 16 vCPUs (AMD EPYC).", "r²SCAN+rVV10 potentials and edges of a bulk crystal in our DFT code, 2 runs (12 to 24 atoms): 6 to 18 s each on 16 vCPUs (AMD EPYC).", "HSE06 band edges of a bulk crystal in our DFT code (12 atoms): 9 s on 16 vCPUs (AMD EPYC).", "HSE06 band edges of a bulk crystal in our DFT code (24 atoms): 15 s on 60 vCPUs (AMD EPYC).", "r²SCAN+rVV10 relaxation of a slab in our DFT code, 5 runs (96 to 192 atoms): 82 to 2,069 s each on 16 vCPUs (AMD EPYC).", "r²SCAN+rVV10 single point of a slab in our DFT code, 5 runs (96 to 192 atoms): 50 to 741 s each on 16 vCPUs (AMD EPYC, Intel Xeon)."]}